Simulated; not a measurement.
{"property": "how strain changes a point defect's energies", "host": "wurtzite GaN", "formula": "GaN", "defect": "Ge on a site of Ga", "symbol": "Ge_Ga", "method": "Plane-wave PAW DFT, in a supercell of 156 sites with one k-point away from Γ, Gaussian smearing of 0.01 eV and no symmetry, at 0 K and without vibrations, dispersion or spin–orbit coupling. Each charge starts from its own lowest site, structure and spin, which a search of many sites, rebonded shapes and random moves had found in r²SCAN and HSE06, without strain and with an older build. HSE06 relaxed the atoms to 0.005 eV/Å without strain, and to 0.01 at each strain of the series. DD-r²SCAN and r²SCAN each moved the atoms again, without strain. Each method has its own lattice and elastic constants, and its cutoff's middle is 510 eV in HSE06, 570 eV in DD-r²SCAN and 570 eV in r²SCAN. DD-r²SCAN is a dielectric-dependent global hybrid on r²SCAN, whose 18.4% of exact exchange is the inverse of r²SCAN's optical permittivity. G₀W₀ gives only the slope of the host's gap, on r²SCAN's orbitals and lattice and among 6×6×2 k-points, and warned that its gap or screening isn't converged. Each relaxed cell was searched for lower electronic states. A strained one starts from the unstrained structure and magnetic order, so another form may come lower under strain. Dipoles come from the stress less the perfect supercell's, averaged over the defect's own symmetry. Charged formation energies have Kumagai and Oba's correction, with r²SCAN's static permittivity and its slope in the strain. Their dipoles take the band edge's own slope, in place of the program's estimated offset.", "known_error": "Against measurements, and as a share of their mean size, HSE06 missed the volumes of 12 dopants in Si, Ge, GaAs and diamond by 20% on average, the pressure shifts of 16 levels in Si, Ge, GaAs and InP by 19%, and the traceless dipoles of 6 defects in Si and diamond by 26%, with every clear sign right. Most of those levels' shifts are largely the band's own. No other host was checked, and so no oxide or nitride.", "definitions": "Strain and stress are positive in tension. The conventional cell's a lies along x and its b in the plane of x and y, and tensors are listed as xx, yy, zz, yz, xz and xy. The elastic dipole is minus the formation energy's slope in the strain, with the atoms' chemical potentials fixed. The relaxation volume is that energy's slope in the pressure, where 1 Å³ is 6.24 meV/GPa. It's the crystal's change of volume at a fixed number of sites. An atom's listed neighbours are only its nearest, and may leave out bonds that are over about a tenth longer. A charged defect's values depend on where its electrons go, and have the Fermi level tied to the valence band's top unless they name the conduction band. Where a strain splits either edge, dipoles and slopes take its mean, while the series takes the highest valence state and the lowest conduction one. Under biaxial strain the crystal is a film on the named plane with a free face, and under uniaxial stress a bar along the named direction with free sides, both by linear elasticity. The values hold only for the printed form and its copies under the host's symmetry. Any form on an unlike site or along an unlike bond (basal instead of along c, or the reverse) wasn't strained, though it can lie close in energy and have slopes of the other sign.", "notes": [], "host_crystal": {"space_group": "P6_3mc", "a_b_c_Å": {"HSE06": [3.185, 3.185, 5.178], "DD-r²SCAN": [3.171, 3.171, 5.157], "r²SCAN": [3.184, 3.184, 5.184]}, "volume_per_atom_Å3": {"HSE06": 11.37, "DD-r²SCAN": 11.23, "r²SCAN": 11.38}, "bulk_modulus_GPa": {"HSE06": 199, "DD-r²SCAN": 209, "r²SCAN": 196}, "elastic_constants_in_HSE06_GPa": {"C11": 368, "C12": 134, "C13": 96, "C33": 402, "C44": 101, "C66": 117}, "band_gap_eV": {"HSE06": 3.22, "DD-r²SCAN": 3.81, "r²SCAN": 2.37}, "gap_under_pressure_meV_per_GPa": {"HSE06": 38.6, "DD-r²SCAN": 37.6, "r²SCAN": 35.7, "G₀W₀": 46.2}, "dipole_to_add_per_unit_charge_for_the_conduction_band_in_HSE06_eV": [5.9, 5.9, 11.2, 0.0, 0.0, 0.0]}, "states": [{"charge": 1, "net_spin_μB": 0, "structure_in_HSE06": {"point_group_within_0.1_Å": "3m", "in_words": "One Ge has 4 N at 1.88 Å, and lies on a site of Ga, which in the perfect crystal has 4 neighbours at a mean 1.95 Å.", "nearest_atoms_Å": ["Ge 0.00 0.00 0.00", "N 0.00 -1.77 -0.61", "N 1.53 0.89 -0.61", "N -1.53 0.89 -0.61", "N 0.00 0.00 1.88"]}, "Bader_charges_and_volumes_in_HSE06": "Ge +2.11 e and 8.6 Å³; the perfect host's Ga +1.69 e and 9.1 Å³; the perfect host's N -1.69 e and 13.7 Å³", "elastic_dipole_eV": {"HSE06": [-0.2, -0.2, -3.0, 0.0, 0.0, 0.0], "DD-r²SCAN": [-0.2, -0.2, -3.0, 0.0, 0.0, 0.0], "r²SCAN": [0.4, 0.4, -2.6, 0.0, 0.0, 0.0]}, "relaxation_volume_Å3": {"HSE06": -0.9, "DD-r²SCAN": -0.9, "r²SCAN": -0.5}, "relaxation_volume_with_the_Fermi_level_at_the_conduction_band_Å3": {"HSE06": 5.3, "DD-r²SCAN": 5.2, "r²SCAN": 5.2}, "slopes_of_the_formation_energy": {"meV_per_%_of_biaxial_strain": {"(0 0 1)": {"HSE06": -10, "DD-r²SCAN": -12, "r²SCAN": -20}}, "meV_per_%_of_strain_under_uniaxial_stress": {"[1 0 0]": {"HSE06": -3, "DD-r²SCAN": -4, "r²SCAN": -7}}}}], "agreement_of_the_methods": "Each of the defect's volumes and slopes has 3 methods. Of the 3 that aren't close to zero, they agree on every sign, and their range is a median 46% of the largest size.", "series_in_HSE06": {"hydrostatic_pressure": {"volume_change_%": [-1.5, 0.0, 1.5], "pressure_GPa": [3.09, 0.0, -2.88], "band_gap_eV": [3.341, 3.225, 3.11], "charge_+1": {"change_in_formation_energy_meV": [-17, 0, 17], "the_same_at_the_conduction_band_meV": [99, 0, -98], "mean_distance_from_Ge_to_its_4_nearest_N_Å": [1.869, 1.877, 1.886]}}, "biaxial_strain_on_(0 0 1)": {"strain_%": [-2.0, -1.0, 0.0, 1.0, 2.0], "stress_GPa": [-9.77, -4.71, 0.0, 4.37, 8.4], "volume_change_per_unit_strain": 1.52, "band_gap_eV": [3.321, 3.282, 3.225, 3.094, 2.944], "rise_of_the_valence_top_beyond_its_mean_slope_meV": [15, 4, 0, 62, 137], "charge_+1": {"change_in_formation_energy_meV": [33, 13, 0, 51, 114], "the_same_at_the_conduction_band_meV": [129, 70, 0, -80, -166], "mean_distance_from_Ge_to_its_4_nearest_N_Å": [1.861, 1.869, 1.877, 1.886, 1.894]}}, "uniaxial_stress_along_[1 0 0]": {"strain_%": [-1.0, 0.0, 1.0], "stress_GPa": [-3.15, 0.0, 3.02], "volume_change_per_unit_strain": 0.52, "band_gap_eV": [3.206, 3.225, 3.166], "rise_of_the_valence_top_beyond_its_mean_slope_meV": [39, 0, 36], "charge_+1": {"change_in_formation_energy_meV": [42, 0, 32], "the_same_at_the_conduction_band_meV": [23, 0, -27], "mean_distance_from_Ge_to_its_4_nearest_N_Å": [1.875, 1.877, 1.88]}}}, "run_times": ["HSE06 relaxation and search for lower states of the perfect supercell, in the DFT code (156 atoms): 30 s on one H200.", "HSE06 relaxation and search for lower states, in the DFT code (156 atoms): 30 s on one H200.", "HSE06 relaxations and searches for lower states under strain of the perfect supercell, in the DFT code, 3 runs (156 atoms): 46 to 88 s each on one H200.", "HSE06 relaxations and searches for lower states under strain, in the DFT code (156 atoms): 178 s on one H100.", "DD-r²SCAN relaxation and search for lower states of the perfect supercell, in the DFT code (156 atoms): 40 s on one H200.", "DD-r²SCAN relaxation and search for lower states, in the DFT code (156 atoms): 37 s on one H200.", "r²SCAN relaxation and search for lower states of the perfect supercell, in the DFT code (156 atoms): 181 s on 8 vCPUs (AMD EPYC).", "r²SCAN relaxation and search for lower states, in the DFT code (156 atoms): 145 s on 8 vCPUs (AMD EPYC)."]}